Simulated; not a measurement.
{"series": "Paramagnetic defects on a site of Al in θ-Al₂O₃, at the charge 0", "what_changes": "what is there (a small v is a vacancy)", "about": "These values are gathered from the members' own records, and the series may have further members that aren't given here. A pair of members is compared in the methods that have both. The methods disagree on it if two put it in opposite orders, each by more than any stated margin, and it's otherwise too close to tell if one is within that margin. Signs are counted likewise. A percentage is null where the mean size is within the margin. Agreement between methods doesn't show that they're right.", "quantities": [{"quantity": "the principal hyperfine coupling of ²⁷Al, for the shell and along the axis where it's largest in HSE06, in MHz", "methods_and_checks": ["These are calculated by DFT in VASP, in HSE06, a dielectric-dependent PBE0, r²SCAN and PBEsol, all at HSE06's static structure, with no spin–orbit coupling. Even in the hybrids, a small isotropic part can be off by tens of per cent or more for that reason, as each record's tests on radicals show. Each cell has one k-point. For the same spin density a coupling goes as 1/S. Against measured couplings, HSE06's median error in size was 7% for nuclei other than transition-metal guests' own, which passed our check, and 39% for those, which missed it: d³ and d⁵ ions were too small, and the d⁷ and d⁸ ions of Co, Ni and Cu too large."], "members": [{"member": "Hf_Al, S = 1/2", "note": "on site 2 of Al's 2 kinds (6 O at a mean 1.93 Å in the crystal)", "HSE06": 68.8, "DD-PBE0": 64.5, "r²SCAN": 71.1, "PBEsol": 86.1}, {"member": "Mg_Al, S = 1/2", "note": "on site 2 of Al's 2 kinds (6 O at a mean 1.93 Å in the crystal)", "HSE06": -23.6, "DD-PBE0": -24.7, "r²SCAN": -19.6, "PBEsol": -14.3}, {"member": "Si_Al, S = 1/2", "note": "on site 1 of Al's 2 kinds (4 O at a mean 1.77 Å in the crystal); never the lowest charge", "HSE06": 175.0, "DD-PBE0": 172.0, "r²SCAN": 174.0, "PBEsol": 183.0}, {"member": "v_Al, S = 3/2", "note": "on site 1 of Al's 2 kinds (4 O at a mean 1.77 Å in the crystal); another state is close", "HSE06": -8.91, "DD-PBE0": -9.7, "r²SCAN": -7.87, "PBEsol": -7.59}], "agreement": {"margin": 1.0, "all methods": {"on_each_member's_sign": {"agree": 4, "disagree": 0}, "on_each_pair's_order": {"agree": 6, "disagree": 0}}, "DD-PBE0 against HSE06": {"on_each_member's_sign": {"agree": 4, "disagree": 0}, "on_each_pair's_order": {"agree": 6, "disagree": 0}, "mean_difference": -2.3, "mean_absolute_difference_as_percent_of_the_mean_size": 3.3, "mean_absolute_difference_in_changes_between_members_as_percent_of_their_mean_size": 1.8}, "r²SCAN against HSE06": {"on_each_member's_sign": {"agree": 4, "disagree": 0}, "on_each_pair's_order": {"agree": 6, "disagree": 0}, "mean_difference": 1.58, "mean_absolute_difference_as_percent_of_the_mean_size": 3.0, "mean_absolute_difference_in_changes_between_members_as_percent_of_their_mean_size": 2.4}, "PBEsol against HSE06": {"on_each_member's_sign": {"agree": 4, "disagree": 0}, "on_each_pair's_order": {"agree": 6, "disagree": 0}, "mean_difference": 8.98, "mean_absolute_difference_as_percent_of_the_mean_size": 13.0, "mean_absolute_difference_in_changes_between_members_as_percent_of_their_mean_size": 7.3}}}, {"quantity": "the principal hyperfine coupling of ¹⁷O, for the shell and along the axis where it's largest in HSE06, in MHz", "methods_and_checks": ["These are calculated by DFT in VASP, in HSE06, a dielectric-dependent PBE0, r²SCAN and PBEsol, all at HSE06's static structure, with no spin–orbit coupling. Even in the hybrids, a small isotropic part can be off by tens of per cent or more for that reason, as each record's tests on radicals show. Each cell has one k-point. For the same spin density a coupling goes as 1/S. Against measured couplings, HSE06's median error in size was 7% for nuclei other than transition-metal guests' own, which passed our check, and 39% for those, which missed it: d³ and d⁵ ions were too small, and the d⁷ and d⁸ ions of Co, Ni and Cu too large."], "members": [{"member": "Hf_Al, S = 1/2", "note": "on site 2 of Al's 2 kinds (6 O at a mean 1.93 Å in the crystal)", "HSE06": -117.0, "DD-PBE0": -115.0, "r²SCAN": -124.0, "PBEsol": -121.0}, {"member": "Mg_Al, S = 1/2", "note": "on site 2 of Al's 2 kinds (6 O at a mean 1.93 Å in the crystal)", "HSE06": -292.0, "DD-PBE0": -317.0, "r²SCAN": -249.0, "PBEsol": -147.0}, {"member": "Si_Al, S = 1/2", "note": "on site 1 of Al's 2 kinds (4 O at a mean 1.77 Å in the crystal); never the lowest charge", "HSE06": -199.0, "DD-PBE0": -201.0, "r²SCAN": -202.0, "PBEsol": -187.0}, {"member": "v_Al, S = 3/2", "note": "on site 1 of Al's 2 kinds (4 O at a mean 1.77 Å in the crystal); another state is close", "HSE06": -105.0, "DD-PBE0": -108.0, "r²SCAN": -120.0, "PBEsol": -83.3}], "agreement": {"margin": 1.0, "all methods": {"on_each_member's_sign": {"agree": 4, "disagree": 0}, "on_each_pair's_order": {"agree": 5, "disagree": 1}}, "DD-PBE0 against HSE06": {"on_each_member's_sign": {"agree": 4, "disagree": 0}, "on_each_pair's_order": {"agree": 6, "disagree": 0}, "mean_difference": -7.0, "mean_absolute_difference_as_percent_of_the_mean_size": 4.5, "mean_absolute_difference_in_changes_between_members_as_percent_of_their_mean_size": 12.8}, "r²SCAN against HSE06": {"on_each_member's_sign": {"agree": 4, "disagree": 0}, "on_each_pair's_order": {"agree": 6, "disagree": 0}, "mean_difference": 4.5, "mean_absolute_difference_as_percent_of_the_mean_size": 9.5, "mean_absolute_difference_in_changes_between_members_as_percent_of_their_mean_size": 27.7}, "PBEsol against HSE06": {"on_each_member's_sign": {"agree": 4, "disagree": 0}, "on_each_pair's_order": {"agree": 5, "disagree": 1}, "mean_difference": 43.7, "mean_absolute_difference_as_percent_of_the_mean_size": 25.6, "mean_absolute_difference_in_changes_between_members_as_percent_of_their_mean_size": 71.0}}}]}